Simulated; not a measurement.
{"film": "amorphous Ga–Zn oxide (Ga:Zn = 1:2)", "defect": "an oxygen vacancy", "series": "Oxygen vacancies in amorphous Ga–Zn oxide (Ga:Zn = 1:2), from site to site", "method": "Plane-wave PAW DFT in our DFT code, at the one k-point (¼, ¼, ¼) and at the film's own fixed lattice. r²SCAN found the structures, with the middle of a smooth cutoff at 330 eV in the searches and then at 540 eV. HSE06, DD-PBE0 and HISS are single points at those structures, at 510 eV. DD-PBE0 has 1/ε∞ = 0.302 of exact exchange, by the film's calculated ε∞, and HISS is a double range-separated hybrid. An even number of electrons was relaxed without spin, and then tested for a lower magnetic state in r²SCAN, but in the hybrids only at saddles with a narrow gap. \"HSE06, relaxed\" is no single point, but has each structure converged again in HSE06. At each charge DFT relaxed starting structures about the site, and for a full shell that stayed there a learned potential proposed more. The lowest form at the site was taken, which needn't be the lowest in the cell. Where hops were searched, it then settled, step by step, into any lower minimum that it reaches with its electrons kept, either over less than 0.2 eV or, if that minimum is no hop away, by a way no higher than its lowest hop. Values are for the settled form unless they say otherwise. A vacancy lies at that O site of the perfect film which is left over when all O are matched to those by the least movement, so it can move while trapped electrons stay on some of the same metals. An ionised one often settles at another site, and its main level then includes that move. Annealing, which wasn't done, would let an ionised one find lower sites and the glass close up further about it, and so raise its levels. A hop moves an O or H by over 1.5 Å to another site, or changes what an H is bonded to. It keeps any trapped electrons at every minimum and saddle on its way, and in r²SCAN has a barrier back of at least 0.15 eV. Its barrier is r²SCAN's highest saddle over the start, with no zero-point energy or correction for images. Where it has several, those within 0.1 eV of that one were tested too, and some lower ones, as where its prefactor is large. Its rate adds the waiting time over any of them that lengthens the wait by a quarter or more in some method. An untested one may still be the slowest. A rate is along that one way, and counts no time in any minimum but the start. A hop's end may fall further. A single hop may be undone, so these aren't the activation energies of diffusion. Climbing-image nudged elastic bands (NEBs) ran towards the likeliest neighbouring minima. A saddle was sought at each hump, and any that converged was relaxed down both sides, until saddles, or NEBs with no hump, joined the two ends, or a few rounds had run. The lowest hops found are given, with each sort of end in turn. Rates are from harmonic transition-state theory with quantum modes and no thermal expansion, times Skodje and Truhlar's tunnelling factor for a parabolic barrier. A prefactor is one saddle's rate divided by exp(−barrier/kT), so it includes the zero-point energy, which the barrier leaves out. Every method's rate has r²SCAN's prefactor, in which any other mode within 15 cm⁻¹ of zero counts as 15. The modes are the whole cell's, at the lower cutoff. Structures and charges are r²SCAN's. In, Ga and Zn count as bonded to O within 2.65, 2.35 and 2.5 Å, and to H within 2.45, 2.2 and 2.25. A bond to O is broken or made if it passes that by 0.15 Å on both sides. Coordinates are in Å from the O, the vacant site, the H or the middle of two H.", "film's_making": "The film is modelled by 7 cubic, periodic and stoichiometric cells of 156 atoms, with no surface and no hydrogen of their own. A learned potential cooled each from a melt, at 30 K/ps from 1,900 to 700 K, at no pressure. Most compositions were cooled more slowly, but those like this one then tend to crystallise. 1 more of this film's cells was dropped for beginning to crystallise. r²SCAN relaxed the cells to zero pressure, though a cube keeps a shear stress of about 1 GPa, and aged them: it put a vacancy (neutral, and +2) or a proton at each O, or a hydride beside each metal atom, relaxed, undid that and relaxed again, and kept any form that was over 0.04 eV lower with no O–O or metal–metal bond. A wider search can still find lower ones. A sputtered or ALD film isn't made so, and its structure may differ.", "known_errors": "At 34 sites r²SCAN's search was repeated with twice the effort and another seed. Of their 50 lowest barriers, 37 stayed within 0.05 eV. The rest moved by a median of 24%, and three several-fold, mostly as the defect began in another form. At the full cutoff and with opposite finite differences, 12 hops' r²SCAN prefactors moved by 0.08 of a decade (root mean square; 20%), but the harmonic approximation itself wasn't tested. Converged again in cells eight times as large, in r²SCAN at the lower cutoff, 61 barriers moved by 0.10 eV (root mean square; 12% of their mean), and most where the defect rearranges the film widely. Nine more had saddles whose filled level lay over r²SCAN's conduction edge or within 0.3 eV of it, and at least four of those ionised. Even with their electrons kept at the defect, the nine fell by 25% on average (17% in HSE06 at those structures), and two by over 75%. At the same structures, 31 r²SCAN barriers differed in VASP by 0.05 eV (root mean square; 6%). Against the RPA at the same structures, 36 barriers of defects with H were on average 12% lower in r²SCAN, and 7 to 8% in HSE06 and DD-PBE0, while HISS's scattered by 12%. For 24 of bare vacancies, the root mean square difference was 5% in HSE06 and DD-PBE0, 10% in r²SCAN and 14% in HISS. ", "lab_check": "We found no measured barrier or rate that is known to be this defect's, so these values are unchecked. Models of films' anneals and transistors' drift that were built on like calculations have missed their tests against measurements.", "cell": {"atoms": "Ga24 Zn48 O84", "side_Å": 12.56, "film's_density_g/cm³": 5.14}, "site": "cell 4, site 120 (Zn4), an O that was chosen at random, apart from its cell's others", "charges": [{"charge": "+2", "start": {"vacant_O_site_in_the_perfect_film": {"its_metals_(and_how_many_O_each_has)": "Zn at 1.96 Å (4 O), Zn at 1.97 Å (4 O), Zn at 1.99 Å (5 O), Zn at 2.00 Å (4 O)", "Bader_charge_e": -1.29, "electron's_potential_energy_over_the_mean_at_O_eV": 0.22}}, "search": "13 relaxations at neighbouring places, 24 NEBs and 23 saddles", "hops": [{"hop": "the vacancy moves", "saddles_on_the_way": 1, "film's_change": {"furthest_move": "O by 2.62 Å", "move_over_0.5_Å": "4 O and 5 Zn", "bonds_broken": "1 Ga–O and 5 Zn–O", "bonds_made": "1 Ga–O and 5 Zn–O"}, "saddle": {"its_unstable_mode_moves_most": "O", "moving_O's_metals": "Zn at 1.82 Å (3 O), Zn at 1.83 Å (3 O), Zn at 1.95 Å (4 O)", "atoms_within_3.5_Å_of_the_moving_O_xyz": "O 0.00 0.00 0.00; Zn -1.18 0.09 -1.39; Zn 1.58 0.74 0.56; Zn -1.35 -0.70 1.22; O -2.25 -1.30 -0.37; O 1.42 -1.89 1.67; O 1.67 0.89 2.41; Ga 2.12 -2.30 -0.13; O 2.84 1.46 -0.64; Zn 0.58 -0.53 3.23", "imaginary_wavenumber_cm⁻¹": 64}, "end": {"metals_about_the_emptied_site": "GaZn3"}, "end_over_the_start_eV": {"r²SCAN": -0.21, "HSE06": -0.21, "DD-PBE0": -0.23, "HISS": -0.24, "HSE06, relaxed": -0.21}, "barrier_eV": {"r²SCAN": 0.79, "HSE06": 0.78, "DD-PBE0": 0.78, "HISS": 0.79, "HSE06, relaxed": 0.78}, "barrier's_range_across_methods": {"eV": 0.01, "percent_of_their_mean": 1}, "zero-point_change_eV": 0.0, "rates": {"100 °C": {"prefactor_THz": 19.0, "log10_of_the_rate_per_second": {"r²SCAN": 2.6, "HSE06": 2.8, "DD-PBE0": 2.7, "HISS": 2.7, "HSE06, relaxed": 2.7}, "range_in_decades": 0.2}, "250 °C": {"prefactor_THz": 22.0, "log10_of_the_rate_per_second": {"r²SCAN": 5.7, "HSE06": 5.8, "DD-PBE0": 5.8, "HISS": 5.8, "HSE06, relaxed": 5.8}, "range_in_decades": 0.1}, "400 °C": {"prefactor_THz": 23.0, "log10_of_the_rate_per_second": {"r²SCAN": 7.4, "HSE06": 7.5, "DD-PBE0": 7.5, "HISS": 7.5, "HSE06, relaxed": 7.5}, "range_in_decades": 0.1}}}, {"hop": "the vacancy moves", "saddles_on_the_way": 1, "film's_change": {"furthest_move": "O by 1.80 Å", "move_over_0.5_Å": "6 O, 6 Zn and 1 Ga", "bonds_broken": "1 Ga–O and 8 Zn–O", "bonds_made": "1 Ga–O and 6 Zn–O"}, "saddle": {"its_unstable_mode_moves_most": "Ga", "moving_O's_metals": "Zn at 1.87 Å (4 O), Zn at 1.97 Å (4 O), Zn at 2.00 Å (4 O)", "atoms_within_3.5_Å_of_the_moving_O_xyz": "O 0.00 0.00 0.00; Zn 0.42 -0.87 -1.60; Zn -1.23 1.55 0.01; Zn -0.54 -1.54 1.15; O 0.17 -2.72 -0.27; Ga 2.47 -0.32 1.16; O 0.09 2.75 -0.77; O -1.41 1.69 1.91; Zn 0.21 1.01 2.75; Zn 1.74 2.01 -1.51; O -0.14 -0.95 2.93; O 1.68 0.28 -2.64; O 2.14 1.09 2.19; O -2.47 -2.12 1.14; Zn -2.73 -2.00 -0.68", "imaginary_wavenumber_cm⁻¹": 135}, "end": {"metals_about_the_emptied_site": "GaZn2"}, "end_over_the_start_eV": {"r²SCAN": -0.34, "HSE06": -0.41, "DD-PBE0": -0.42, "HISS": -0.43, "HSE06, relaxed": -0.41}, "barrier_eV": {"r²SCAN": 0.89, "HSE06": 0.93, "DD-PBE0": 0.97, "HISS": 1.06, "HSE06, relaxed": 0.94}, "barrier's_range_across_methods": {"eV": 0.17, "percent_of_their_mean": 18}, "zero-point_change_eV": -0.04, "rates": {"100 °C": {"prefactor_THz": 59.0, "log10_of_the_rate_per_second": {"r²SCAN": 1.8, "HSE06": 1.1, "DD-PBE0": 0.6, "HISS": -0.5, "HSE06, relaxed": 1.1}, "range_in_decades": 2.3}, "250 °C": {"prefactor_THz": 54.0, "log10_of_the_rate_per_second": {"r²SCAN": 5.2, "HSE06": 4.7, "DD-PBE0": 4.4, "HISS": 3.6, "HSE06, relaxed": 4.7}, "range_in_decades": 1.6}, "400 °C": {"prefactor_THz": 53.0, "log10_of_the_rate_per_second": {"r²SCAN": 7.1, "HSE06": 6.7, "DD-PBE0": 6.4, "HISS": 5.8, "HSE06, relaxed": 6.7}, "range_in_decades": 1.3}}}, {"hop": "the vacancy moves", "saddles_on_the_way": 3, "at_the_highest": "a rearrangement on the way", "film's_change": {"furthest_move": "O by 3.40 Å", "move_over_0.5_Å": "7 O, 1 Ga and 9 Zn", "bonds_broken": "1 Ga–O and 8 Zn–O", "bonds_made": "2 Ga–O and 8 Zn–O"}, "saddle": {"its_unstable_mode_moves_most": "Ga", "moving_O's_metals": "Zn at 1.84 Å (3 O), Zn at 1.96 Å (4 O), Zn at 2.07 Å (5 O)", "atoms_within_3.5_Å_of_the_moving_O_xyz": "O 0.00 0.00 0.00; Zn 1.07 -1.25 0.82; Zn 1.19 1.27 -0.92; Zn -0.63 1.49 1.29; O 1.10 2.41 0.79; Ga -2.42 -1.51 -0.72; O -0.21 -2.33 1.87; O -2.30 0.58 1.98; O -1.35 -1.99 -2.09; O 2.99 0.52 -1.02; O 0.34 2.75 -1.90; O -3.33 0.08 -0.78", "imaginary_wavenumber_cm⁻¹": 108}, "end": {"metals_about_the_emptied_site": "GaZn2"}, "end_over_the_start_eV": {"r²SCAN": -0.41, "HSE06": -0.38, "DD-PBE0": -0.38, "HISS": -0.25, "HSE06, relaxed": -0.37}, "barrier_eV": {"r²SCAN": 0.89, "HSE06": 0.9, "DD-PBE0": 0.92, "HISS": 0.98, "HSE06, relaxed": 0.91}, "barrier's_range_across_methods": {"eV": 0.09, "percent_of_their_mean": 9}, "zero-point_change_eV": 0.0, "other_saddles_that_slow_it": [{"over_r²SCAN's_highest_eV": {"r²SCAN": -0.02, "HSE06": 0.04, "DD-PBE0": 0.08, "HISS": 0.2}, "imaginary_wavenumber_cm⁻¹": 94, "zero-point_change_eV": -0.06, "prefactor_THz": {"100 °C": 12.0, "250 °C": 9.1, "400 °C": 8.1}}, {"over_r²SCAN's_highest_eV": {"r²SCAN": -0.04, "HSE06": 0.04, "DD-PBE0": 0.06, "HISS": 0.16}, "imaginary_wavenumber_cm⁻¹": 77, "zero-point_change_eV": -0.05, "prefactor_THz": {"100 °C": 3.1, "250 °C": 2.5, "400 °C": 2.3}}], "rates": {"100 °C": {"prefactor_THz": 3.0, "log10_of_the_rate_per_second": {"r²SCAN": 0.2, "HSE06": -0.4, "DD-PBE0": -1.0, "HISS": -3.2, "HSE06, relaxed": -0.4}, "range_in_decades": 3.4}, "250 °C": {"prefactor_THz": 3.1, "log10_of_the_rate_per_second": {"r²SCAN": 3.6, "HSE06": 3.1, "DD-PBE0": 2.7, "HISS": 1.2, "HSE06, relaxed": 3.1}, "range_in_decades": 2.5}, "400 °C": {"prefactor_THz": 3.1, "log10_of_the_rate_per_second": {"r²SCAN": 5.5, "HSE06": 5.1, "DD-PBE0": 4.8, "HISS": 3.6, "HSE06, relaxed": 5.1}, "range_in_decades": 1.9}}, "notes": ["Its rates count the other saddles given too, while the barrier and the prefactor beside them are those of r²SCAN's highest alone. A height over it is from single points at both saddles, as the search left them, with spin tested only at a narrow gap. Relaxed HSE06 takes HSE06's."]}]}, {"charge": "0", "start": {"vacant_O_site_in_the_perfect_film": {"its_metals_(and_how_many_O_each_has)": "Zn at 1.96 Å (4 O), Zn at 1.97 Å (4 O), Zn at 1.99 Å (5 O), Zn at 2.00 Å (4 O)", "Bader_charge_e": -1.29, "electron's_potential_energy_over_the_mean_at_O_eV": 0.22}, "trapped_electrons": {"of_the_highest_filled_level": "Zn with 3 O has 16% (and gains 0.53 e), Zn with 4 O has 13% (and gains 0.37 e), Zn with 4 O has 10% (and gains 0.25 e)", "closest_of_those_metals": "Zn–Zn at 2.61 Å, against 3.14 in the perfect film"}}, "search": "14 relaxations at neighbouring places, 12 NEBs and 12 saddles", "ionising": "It can give electrons to the conduction band. In r²SCAN the lowest such way found has its top 1.04 eV over the start. That is only an upper bound, and has no rate, since the band lies well over its true edge at this k-point. That way is lower than any hop that was found at this charge, so in r²SCAN it would probably ionise first.", "hops": [{"hop": "the vacancy moves", "saddles_on_the_way": 1, "film's_change": {"furthest_move": "O by 3.08 Å", "move_over_0.5_Å": "1 O and 1 Zn", "bonds_broken": "1 Ga–O and 2 Zn–O", "bonds_made": "4 Zn–O"}, "saddle": {"its_unstable_mode_moves_most": "O", "moving_O's_metals": "Ga at 1.99 Å (5 O), Zn at 2.07 Å (4 O), Zn at 2.11 Å (5 O), Zn at 2.15 Å (4 O)", "atoms_within_3.5_Å_of_the_moving_O_xyz": "O 0.00 0.00 0.00; Ga -1.69 1.02 0.20; Zn 0.71 -1.94 0.03; Zn 1.42 1.48 0.51; Zn 0.41 -0.45 -2.07; O -0.59 2.45 -0.25; O -0.55 -2.17 -1.39; Zn -1.03 -0.94 2.27; O 0.40 -2.11 1.93; O -1.51 0.98 2.25; O -2.25 0.70 -1.80; Zn 2.88 -0.33 -1.18; Zn -2.48 -1.43 -1.33; Zn -0.90 2.20 -2.19; O 3.18 0.03 0.75; O 1.48 1.75 2.45; Zn 2.31 -1.46 1.98", "imaginary_wavenumber_cm⁻¹": 146}, "end": {"trapped_electrons": {"of_the_highest_filled_level": "Ga with 4 O has 13% (and gains 0.56 e), Zn with 3 O has 11% (and gains 0.35 e), Zn with 3 O has 10% (and gains 0.30 e)", "closest_of_those_metals": "Zn–Zn at 2.41 Å, against 2.75 in the perfect film"}, "metals_about_the_emptied_site": "GaZn3"}, "end_over_the_start_eV": {"r²SCAN": 0.06, "HSE06": 0.03, "DD-PBE0": 0.03, "HISS": 0.04, "HSE06, relaxed": 0.04}, "barrier_eV": {"r²SCAN": 2.28, "HSE06": 2.58, "DD-PBE0": 2.81, "HISS": 3.18, "HSE06, relaxed": 2.59}, "barrier's_range_across_methods": {"eV": 0.9, "percent_of_their_mean": 33}, "zero-point_change_eV": -0.14, "rates": {"100 °C": {"prefactor_THz": 30000.0, "log10_of_the_rate_per_second": {"HSE06": -18.4, "DD-PBE0": -21.5, "HISS": -26.5, "HSE06, relaxed": -18.6}, "range_in_decades": 8.1}, "250 °C": {"prefactor_THz": 18000.0, "log10_of_the_rate_per_second": {"HSE06": -8.6, "DD-PBE0": -10.9, "HISS": -14.4, "HSE06, relaxed": -8.7}, "range_in_decades": 5.8}, "400 °C": {"prefactor_THz": 15000.0, "log10_of_the_rate_per_second": {"HSE06": -3.1, "DD-PBE0": -4.9, "HISS": -7.6, "HSE06, relaxed": -3.2}, "range_in_decades": 4.5}}, "notes": ["At the saddle, in r²SCAN, the highest filled level lies over the conduction edge or within 0.3 eV of it, so in a larger cell the band may take its electrons.", "Its prefactor is unusually large, as the modes are much softer at the saddle. The harmonic rate may be too high."]}]}], "note_on_the_runs": "A run of rough relaxations has up to four, with the time of all and the steps of the longest.", "run_times": ["rough r²SCAN relaxations of a search, in our DFT code, 8 runs (155 atoms): 155 to 721 s each on 4 vCPUs (AMD EPYC, Intel Xeon).", "rough r²SCAN bands, with their saddles and descents, in our DFT code, 36 runs (155 atoms): 183 to 6,631 s each on 4 vCPUs (AMD EPYC, Intel Xeon).", "r²SCAN saddle search and single point, in our DFT code, 7 runs (155 atoms): 190 to 603 s each on 8 vCPUs (AMD EPYC, Intel Xeon).", "single points in HSE06, DD-PBE0, HISS, with the search for lower states, in our DFT code, 8 runs (155 atoms): 36 to 113 s each on one H100.", "HSE06 saddle search and single point, in our DFT code, 4 runs (155 atoms): 24 to 35 s each on one H100.", "r²SCAN relaxation and single point, in our DFT code, 4 runs (155 atoms): 190 to 494 s each on 8 vCPUs (AMD EPYC, Intel Xeon).", "HSE06 relaxation and single point, in our DFT code, 4 runs (155 atoms): 23 to 39 s each on one H100.", "the whole cell's rough r²SCAN force constants, by finite differences, in our DFT code, 8 runs (155 atoms): 146 to 167 s each on one H100.", "single points in r²SCAN, HSE06, DD-PBE0, HISS, with the search for lower states, in our DFT code, 3 runs (155 atoms): 37 to 39 s each on one H100."]}